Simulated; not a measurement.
{"formula": "Y5Mn2C7", "space_group": "Cmmm", "property": "magnetic ground state among collinear orders", "method": {"name": "r²SCAN", "program": "dft", "known_error": "On metals of V to Ni other than oxides and halides in our tests, it told rightly whether a magnet has a net moment or is an antiferromagnet in 82 of 96, made strong magnets' net moments 14% too large on average, and gave moments to 13 of 22 that have no magnetic order. Its competing phases and elements may have used any of our builds. Put on one zero, their energies agreed within 0.13 meV per atom in nine of ten, but about one magnetic run in fifty ended in another state."}, "notes": ["The moments are spins alone, and a site's is that within a sphere whose radius is about 0.4 of its atom's shortest bond.", "A label such as C4 counts that element's sites, in the structure's order.", "Plain r²SCAN's moments in the antiferromagnetic metals that we tested were about right where the measured ones are large, but 1 to 2 μB too high where those are about 2 μB or less. Plain r²SCAN also gives moments, small or large, to many metals that have no magnetic order."], "caution": "Some of these results are doubtful; see the notes after them.", "values": {"magnetic_order": "antiferromagnetic", "kind_of_order_is_decided_in_this_method": true, "net_moment_μB_per_formula_unit": 0.0, "site_moments_μB": {"Mn": [2.6, -2.6], "C4": [0.16, -0.16]}, "list_of_orders": [{"order": "the ground state's order (spins opposed in none of the Mn–Mn pairs at 3.50 Å, all at 4.09 Å and all at 6.08 Å)", "energy_meV_per_magnetic_atom": -334}, {"order": "spins opposed in none of the Mn–Mn pairs at 3.50 Å, all at 4.09 Å and none at 6.08 Å", "energy_meV_per_magnetic_atom": -330}, {"order": "spins opposed in all of the Mn–Mn pairs at 3.50 Å, all at 4.09 Å and none at 6.08 Å", "energy_meV_per_magnetic_atom": -234}, {"order": "spins opposed in none of the Mn–Mn pairs at 3.50 Å, none at 4.09 Å and all at 6.08 Å (2.0 μB on Mn)", "energy_meV_per_magnetic_atom": -20}, {"order": "parallel spins (2.0 μB on Mn)", "energy_meV_per_magnetic_atom": 0}]}, "structure": {"cell": {"a": 7.86, "b": 14.459, "c": 3.496}, "sites": [["Y", "2a", 0, 0, 0], ["Y", "8q", 0.2073, 0.3669, 0.5], ["Mn", "4i", 0, 0.2104, 0], ["C", "2b", 0.5, 0, 0], ["C", "4e", 0.25, 0.25, 0], ["C", "4g", 0.3294, 0, 0], ["C", "4j", 0, 0.1256, 0.5]], "relaxed_in": "r²SCAN", "starting_structure": "a guess, made by putting other elements into a structure that a learned potential had relaxed, and scaling its cell"}, "ground_state": {"method": "r²SCAN", "program": "dft", "energy_above_hull_meV_per_atom": 61}, "notes_on_the_results": {"notes": ["By their coarse meshes of k-points, the list's energies can be several meV off.", "Spins are parallel out to 3.50 Å, and opposed in all of the Mn–Mn pairs at 4.09 Å and in all at 5.38 Å. The spins form alternating (110) layers, 2.9 to 4.0 Å apart.", "This is the lowest state found from 27 collinear starts. The list's distances and energies, per Mn, are from rougher runs with fewer k-points, on one structure close to the final one. With the two compared states relaxed and with the full k-points, this state lies 269 meV per Mn below parallel spins. The list leaves out further states, from +49 up."]}}